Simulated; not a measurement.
{"formula": "Na3Li2AtO6", "space_group": "C2/m", "property": "relaxed structure and formation energy", "method": {"name": "r²SCAN", "program": "our DFT code", "known_error": "On oxides and halides in our tests, it missed measured formation enthalpies by 0.07 eV per atom and volumes by 1% on average."}, "notes": ["A learned potential took the relaxation's first steps, and DFT finished it. No distortion of lower symmetry was looked for, except any that an order of spins or orbitals brings, so the crystal may be unstable against one.", "The values with spin–orbit coupling rest on a further run, with no atom moved. All the others leave it out. In our tests on six compounds, our DFT code and VASP differed by 0.01 eV per atom on average in the coupling's effect on the formation energy.", "The hull is built from a list of measured and predicted phases of these elements, in the same method. Most of those were relaxed by a learned potential and then loosely by DFT, which in a few left the potential's cell as it was.", "A label such as Na1 counts that element's sites, in the structure's order.", "Our list of phases has no other structure of this formula, so none was compared.", "Nearly all the compounds of At from which the hull is built are copies of like elements' compounds, so a missing competing phase is likelier than usual.", "Spin–orbit coupling, left out unless a result names it, is strong in At. In our r²SCAN tests it raised four astatides' formation energies by 0.2 eV per At atom, lowered KAtF₄'s by as much, and narrowed the astatides' gaps by up to 0.9 eV.", "Astatine has no stable isotope, so this crystal is radioactive.", "The gap in r²SCAN is typically 20 to 30% too narrow, by our tests."], "values": {"formation_energy_eV_per_atom": -1.432, "energy_above_hull_meV_per_atom": 3, "band_gap_eV": 1.76, "gap_is_direct": false, "least_direct_gap_eV": 1.96, "density_g_per_cm3": 4.78, "volume_Å3_per_atom": 11.25, "magnetic_order": "none", "formation_energy_with_spin_orbit_eV_per_atom": -1.369, "band_gap_with_spin_orbit_eV": 1.8, "least_direct_gap_with_spin_orbit_eV": 1.99, "dimensions_of_bonding": 3, "is_polar": false, "nearest_neighbours_Å": {"At–O": 2.0, "Li–O": 2.19, "Na–O": 2.32}, "neighbours": {"Na1": "6 O (4 at 2.32 and 2 at 2.49 Å) [NaO₆ octahedron, angles 77 to 103°]", "Na2": "6 O (2 at 2.33, 2 at 2.39 and 2 at 2.40 Å) [NaO₆ octahedron, angles 75 to 101°]", "Li": "6 O (2 at 2.19 and 4 at 2.20 Å) [LiO₆ octahedron, angles 79 to 96°]", "At": "6 O (2 at 2.00 and 4 at 2.01 Å)", "O1": "1 At at 2.00 Å, 2 Li at 2.19 Å and 3 Na (2 at 2.39 and 1 at 2.49 Å)", "O2": "1 At at 2.01 Å, 2 Li at 2.20 Å and 3 Na (1 at 2.32, 1 at 2.33 and 1 at 2.40 Å)"}, "shortest_distances_of_other_pairs_Å": {"Na–Na": 3.0, "Li–Li": 3.1, "Na–Li": 3.17}, "lowest_mixture_of_other_formulas": [{"formula": "Na5AtO6", "space_group": "C2/m", "share_of_atoms": 0.6, "formation_energy_eV_per_atom": -1.361, "structure_is_by_analogy": true}, {"formula": "Li5AtO6", "space_group": "C2/m", "share_of_atoms": 0.4, "formation_energy_eV_per_atom": -1.545, "structure_is_by_analogy": true}], "energy_above_that_mixture_meV_per_atom": 3}, "structure": {"cell": {"a": 5.415, "b": 9.341, "c": 5.633, "beta": 108.7}, "sites": [["Na", "2a", 0, 0, 0], ["Na", "4g", 0, 0.3213, 0], ["Li", "4h", 0, 0.1657, 0.5], ["At", "2d", 0, 0.5, 0.5], ["O", "4i", 0.2656, 0, 0.711], ["O", "8j", 0.2236, 0.3464, 0.7123]], "relaxed_in": "r²SCAN", "before_relaxation": {"source": "a guess, made by putting other elements into another crystal's structure, with its cell estimated from like compounds, by learned potentials and a fit to DFT's volumes", "space_group": "C2/m", "cell": {"a": 5.412, "b": 9.318, "c": 5.642, "beta": 108.86}, "sites": [["Na", "2a", 0, 0, 0], ["Na", "4g", 0, 0.3222, 0], ["Li", "4h", 0, 0.166, 0.5], ["At", "2d", 0, 0.5, 0.5], ["O", "4i", 0.2608, 0, 0.7126], ["O", "8j", 0.2272, 0.3434, 0.7149]]}}, "notes_on_the_results": {"notes": ["Through its 6 O, each Na shares edges with 6 Na, 4 Li and 2 At, and corners with 4 Li and 2 At. Through its 6 O, Li shares edges with 6 Na, 3 Li and 3 At, and corners with 6 Na. Through its 6 O, At shares edges with 6 Na and 6 Li, and corners with 6 Na.", "The formation energy is relative to bcc Na, bcc Li, solid At₂ (a calculated form, as the solid has never been made) and O₂ molecules.", "The relaxed crystal is itself among the listed phases, one built by analogy with a form of Na₃Li₂IO₆.", "No moments survive from a start with parallel spins.", "The band gap is indirect, from a point near k = (0.32, 1, −0.19) to Γ. The least direct gap lies at Γ. Here k is in the reciprocal axes of the conventional cell."]}, "run_times": {"relaxation_and_ground_state": ["The learned potential PET-MAD, first guess at the structure, which DFT may not use (12 atoms): 14 s on 4 vCPUs (AMD EPYC).", "Our DFT code, r²SCAN single point, 3 runs (12 atoms): from 4 s (45 k-points) to 17 s (84 k-points, spin-polarised) on 4 vCPUs (AMD EPYC), summing to 32 s.", "Our DFT code, r²SCAN relaxation (12 atoms, 84 k-points, 8 steps): 30 s on 4 vCPUs (AMD EPYC).", "Our DFT code, r²SCAN single point with band energies (12 atoms, 84 k-points, bands at 151 k-points): 4 s on 16 vCPUs (AMD EPYC).", "Our DFT code, r²SCAN single point with band energies, 2 runs (12 atoms, 84 k-points): 6 s (bands at 38 k-points) and 6 s (bands at 10 k-points) on 4 vCPUs (AMD EPYC).", "Our DFT code, r²SCAN+SOC single point with band energies (12 atoms, 45 k-points, bands at 13 k-points): 20 s on 16 vCPUs (Intel Xeon).", "Together these used 12 vCPU-minutes."]}}